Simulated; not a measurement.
{"property": "nucleation of a metal on a surface: a small cluster, flat against heaped", "metal": "Mg", "atoms": 3, "substrate": "hydroxylated monoclinic HfO₂(-111), with 2.3 terminal OH and 2.3 bridging OH per nm²", "series": ["Mg clusters on hydroxylated monoclinic HfO₂(-111), with 2.3 terminal OH and 2.3 bridging OH per nm², by the number of atoms", "Clusters of 3 atoms on hydroxylated monoclinic HfO₂(-111), with 2.3 terminal OH and 2.3 bridging OH per nm², by the metal", "Clusters of 3 Mg atoms, by the substrate"], "slab": "The slab was cut from the bulk crystal, with 3 trilayers, of which the lowest is held. Water was split on it, at places that were sought with the learned potential PET-MAD and ranked in r²SCAN+rVV10. Its back has the same ending, which is held too. Its cell has 126 atoms. A terminal OH can lean over to bridge two Hf at almost no change of energy, so an adsorbate can move it. On the like face of ZrO₂ every OH is bridging.", "method": "Plane-wave PAW DFT, with a dipole correction, a 2×2 k-mesh and 0.03 eV of Gaussian smearing, from which the energies are extrapolated to none. r²SCAN+rVV10 (cutoff 570 eV) chose the structures. PBEsol (510 eV) and rev-vdW-DF2 (510 eV) relaxed those again wherever they give a value, with no wider search. All are on r²SCAN+rVV10's lattice. In the DFT code each final energy had a search for lower electronic states with collinear spins, which doesn't try every magnetic order. There is no spin–orbit, zero-point or thermal term, and no vibrations were calculated. The free atom is in each method's lowest state, which needn't be the real atom's.", "search": "The learned potentials PET-MAD-S v1.6.0 and PET-OMat-S v1.0.0 (with D3) and a third one relaxed 410 random, grown and altered starts, and any that split or came within 4.3 Å of its periodic image was dropped. r²SCAN+rVV10 at 450 eV on a 1×1 k-mesh shifted off Γ began to relax 18 of their low structures, and went on with 10, of which 5 had the full settings. A potential also chose some of the relaxations' steps, but every structure here ends on DFT's own forces (at most 0.06 eV/Å, or 0.08 in the other relaxed methods).", "definitions": "A cluster is heaped if an atom sits on top of others, or stands over 1.2 Å above one and clearly further from the slab, so an upright one counts. Any other is called flat, and can be tilted, puckered or even three-dimensional. Either may be a saddle. One under which a bond of the slab has parted counts apart, as reacted. Reactions, alloying and defects weren't searched for. But for their difference, the energies are of the lower of flat and heaped, and a positive binding is a gain.", "known_errors": "This method missed our own marks against measurements. In r²SCAN+rVV10, dimers' binding on metals had a median error of 47% (0.09 eV; always guessing the measured median gives 34%), too strong in 6 of 14, with the right sign in 10 of 11 changes over 0.1 eV. Lone atoms' binding, nearly all on metals, had a median error of 26% (0.53 eV; always guessing the measured median gives 15%), too strong in 21 of 26, with the right sign in 48 of 62 changes over 0.1 eV. Whether the flat cluster of six is the lower gave the observed wetting in 50 of 59 pairs, and wrongly said 'wets' in 9 and 'does not wet' in 0, while guessing that metals alone are wetted gets 50. No nitride, silica or passivated face was among these. A search of twice the effort from another seed, on 25 random pairs of this sort, ended over 0.1 eV lower for 8 of 129 structures and as much higher for 1 (by at most 1.2 eV, or 11% of that one's binding against free atoms). It found 6 forms that the first hadn't, and missed 3. With a denser mesh (and a metal one layer thicker) or a wider sheet, the binding per atom of 12 clusters of four against free atoms moved by at most 0.09 eV (2%). Heaped less flat moved by at most 0.11 eV (10% of its mean size), but for one case whose new search missed the lowest heap, by 2.0 eV.", "doubts": ["Some of these results are doubtful; see the notes after them."], "energies_eV": {"heaped less flat, for the whole cluster (positive if flat is lower)": {"r²SCAN+rVV10": 0.89, "PBEsol": 0.65, "rev-vdW-DF2": 0.58}, "binding per atom, against lone adatoms": {"r²SCAN+rVV10": 0.31, "PBEsol": 0.3, "rev-vdW-DF2": 0.21}, "binding of the last atom, against a lone adatom": {"r²SCAN+rVV10": 0.25, "PBEsol": 0.47, "rev-vdW-DF2": 0.28}, "energy per atom over the bulk metal": {"r²SCAN+rVV10": 0.65, "PBEsol": 0.76, "rev-vdW-DF2": 0.59}, "binding per atom, against free atoms": {"r²SCAN+rVV10": 1.17, "PBEsol": 0.95, "rev-vdW-DF2": 0.78}}, "agreement_on_the_sign": {"heaped less flat, for the whole cluster (positive if flat is lower)": "all 3 methods agree", "binding per atom, against lone adatoms": "all 3 methods agree"}, "structures_in_r²SCAN+rVV10": {"surface_cell_ang": [[11.87, 0.0], [-4.94, 11.03]], "flat": {"shape": "planar", "raised_atoms": 0, "distances_between_neighbours_ang": [2.85, 3.03], "each_atom's_nearest_in_the_slab_ang": ["O 1.99, O 2.17, O 2.17", "O 2.01, O 2.12", "O 2.11"], "heights_over_the_clean_slab's_highest_atom_but_H_ang": [0.31, 0.65, 0.84], "largest_move_of_a_slab_atom_but_H_ang": 1.59, "atoms'_Hirshfeld_moments_muB": [0.0, 0.0, -0.6], "moment_of_the_cell_muB": -2.0, "highest_filled_and_lowest_empty_level_on_the_mesh_from_the_vacuum_eV": [-3.21, -2.43], "binding_within_the_cluster_lifted_off_and_frozen_eV": 0.13, "binding_of_that_frozen_cluster_to_the_slab_eV": 3.36, "distance_to_its_periodic_image_ang": 7.3, "atoms_from_its_middle_ang": ["Mg 1.87 -1.70 -0.29", "Mg -0.76 -0.65 0.05", "Mg -1.11 2.35 0.24"], "nearest_slab_atoms_ang": ["O 3.26 -3.11 -0.57", "O -2.66 -1.03 -0.49", "O -0.67 3.23 -1.63", "O -0.52 -0.74 -2.05", "O 2.21 0.24 -1.18", "O 1.90 -2.10 -2.43", "H -3.34 -0.61 0.05", "H 3.81 -3.60 0.04", "H -3.56 3.52 -0.38", "H 2.67 1.00 -0.75", "Hf 0.35 1.25 -2.19", "Hf -0.13 -2.77 -2.43", "Hf 3.18 -0.55 -2.94", "Hf -2.58 -0.23 -2.52", "O -3.55 4.04 -1.20", "Hf 3.05 -3.94 -2.55"]}, "heaped": {"shape": "planar", "raised_atoms": 1, "distances_between_neighbours_ang": [3.16, 3.18, 3.24], "each_atom's_nearest_in_the_slab_ang": ["H 3.48", "O 2.21", "O 2.03, O 2.24, O 2.25"], "heights_over_the_clean_slab's_highest_atom_but_H_ang": [3.2, 0.86, 0.33], "largest_move_of_a_slab_atom_but_H_ang": 1.64, "bader_charge_e": 1.81, "atoms'_Hirshfeld_moments_muB": [0.2, 0.1, 0.2], "moment_of_the_cell_muB": 0.0, "highest_filled_and_lowest_empty_level_on_the_mesh_from_the_vacuum_eV": [-3.75, -2.65], "binding_within_the_cluster_lifted_off_and_frozen_eV": 0.62, "binding_of_that_frozen_cluster_to_the_slab_eV": 1.99, "distance_to_its_periodic_image_ang": 9.9, "atoms_from_its_middle_ang": ["Mg 0.54 -0.11 1.73", "Mg -1.32 -1.15 -0.60", "Mg 0.78 1.26 -1.13"], "nearest_slab_atoms_ang": ["O 2.31 -0.03 -1.51", "O -2.30 -1.23 -2.58", "O 0.95 0.96 -3.34", "O 1.15 3.29 -2.01", "H 2.84 -0.48 -0.85", "H 1.67 4.04 -1.61", "Hf -1.07 0.35 -3.32", "O 0.14 -1.49 -3.22", "O -1.45 2.38 -2.86", "Hf -1.17 -3.11 -3.06", "Hf 2.28 2.47 -3.78"]}}, "lone_adatom": {"binding_against_the_free_atom_eV": {"r²SCAN+rVV10": 0.85, "PBEsol": 0.65, "rev-vdW-DF2": 0.57}, "in_r²SCAN+rVV10": {"each_atom's_nearest_in_the_slab_ang": ["O 1.99, O 2.17"], "heights_over_the_clean_slab's_highest_atom_but_H_ang": [0.75], "largest_move_of_a_slab_atom_but_H_ang": 0.37, "bader_charge_e": 0.84, "atoms'_Hirshfeld_moments_muB": [-0.3], "moment_of_the_cell_muB": 0.0, "highest_filled_and_lowest_empty_level_on_the_mesh_from_the_vacuum_eV": [-3.69, -2.44]}}, "free_atom's_unpaired_electrons": {"r²SCAN+rVV10": 0.0, "PBEsol": 0.0, "rev-vdW-DF2": 0.0, "HSE06+D3(BJ)": 0.0}, "bulk_metal_cohesive_energy_eV": {"r²SCAN+rVV10": 1.82, "PBEsol": 1.72, "rev-vdW-DF2": 1.37}, "clean_slab_in_r²SCAN+rVV10": {"band_edges_from_the_vacuum_on_a_2x2_mesh_through_Gamma_eV": [-7.01, -2.15]}, "other_runs": "Those of the lone adatom, the clean slab and the other references are in this pair's record of two atoms, and each smaller cluster's in its own.", "notes_on_the_results": {"doubts": ["Under the flat cluster of 2, a slab atom over 4.5 Å away moved by 1.4 Å, so its energy may include a change of the surface itself."]}, "run_times": ["relaxations with a learned potential, and not DFT, 4 runs (129 atoms): 1 to 29 s each on one shared H100.", "search for a cluster's structures on the learned potential PET-MAD-S v1.6.0 (129 atoms): 811 s on 8 vCPUs (AMD EPYC).", "search for a cluster's structures on the learned potential PET-OMat-S v1.0.0 (129 atoms): 1,206 s on 8 vCPUs (AMD EPYC).", "r²SCAN+rVV10 points of a first look at a cluster, in the DFT code, 9 runs (129 atoms): 15 to 31 s each on one H100.", "r²SCAN+rVV10 points of a first look at a cluster (first steps chosen on PET-MAD-S v1.6.0, corrected to them), in the DFT code, 4 runs (129 atoms): 24 to 27 s each on one H100.", "r²SCAN+rVV10 points of a first look at a cluster (first steps chosen on PET-OMat-S v1.0.0, corrected to them), in the DFT code, 5 runs (129 atoms): 24 to 32 s each on one H100.", "r²SCAN+rVV10 points that relax a cluster, in the DFT code, 6 runs (129 atoms): 12 to 96 s each on one H100.", "r²SCAN+rVV10 points that relax a cluster (first steps chosen on PET-MAD-S v1.6.0, corrected to them), in the DFT code, 2 runs (129 atoms): 53 to 73 s each on one H100.", "r²SCAN+rVV10 points that relax a cluster (first steps chosen on PET-OMat-S v1.0.0, corrected to them), in the DFT code, 2 runs (129 atoms): 36 to 55 s each on one H100.", "r²SCAN+rVV10 points that relax a cluster, with the search for lower states (first steps chosen on PET-OMat-S v1.0.0, corrected to them), in the DFT code (129 atoms): 74 s on one H100.", "r²SCAN+rVV10 points that relax a cluster, with the search for lower states, in the DFT code, 5 runs (129 atoms): 65 to 203 s each on one H100.", "PBEsol points that relax a cluster, with the search for lower states (first steps chosen on PET-OMat-S v1.0.0, corrected to them), in the DFT code (129 atoms): 60 s on one H100.", "rev-vdW-DF2 points that relax a cluster, with the search for lower states (first steps chosen on PET-OMat-S v1.0.0, corrected to them), in the DFT code (129 atoms): 65 s on one H100.", "r²SCAN+rVV10 single points of a cluster lifted off its slab, with the search for lower states, in the DFT code, 2 runs (3 atoms): 12 to 21 s each on one H100.", "PBEsol points that relax a cluster, with the search for lower states, in the DFT code (129 atoms): 76 s on one H100.", "rev-vdW-DF2 points that relax a cluster, with the search for lower states, in the DFT code (129 atoms): 61 s on one H100."]}